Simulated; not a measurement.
{"property": "energy of slip along a plane", "host": "TiN", "host_structure": "rock-salt", "slip": "slip by 1/2[1 -1 0] on (1 1 1)", "series": ["The slip by 1/2[1 -1 0] on (1 1 1) in rock-salt crystals", "Slip in rock-salt TiN"], "definition": "It's the generalised stacking-fault energy: the excess over the perfect crystal, for each unit of area, as the crystal above a plane slips on that below. Its highest value is the unstable fault energy, and isn't a dislocation's Peierls barrier. On the straight path the atoms and the cell relax only along the normal. Its second half mirrors its first. On the free path they also relax sideways, at right angles to the vector. No atom relaxes along the vector, and the plane keeps its smallest cell, so a lower route may exist.", "method": "r²SCAN, with plane waves and PAW, in a leaning periodic cell of 18 atoms with no vacuum, and one slip plane in its 22 Å. The learned potential PET-MAD mapped 121 shifts, up to 1.1 Å to either side of the straight path. Its lowest route gave the free path's starts. The plane waves faded out smoothly about a cutoff of 510 eV, with Gaussian smearing of 0.2 eV, and energies are taken to zero width. It was relaxed on 11×11×1 (generalised) k-points, and its energy is on 19×19×2 (generalised). The DFT code's search for lower electronic states ran on each final structure, and included magnetic ones. PBEsol, RPBE and LDA repeated the highest points as single points on r²SCAN's structures, at 480, 480 and 480 eV. The structures were scaled by 0.993 for PBEsol, 1.010 for RPBE and 0.986 for LDA, which brings the pure host to that functional's own volume. There is no spin–orbit coupling, and no vibration or temperature. Neighbours are listed out to 2.58 Å, or to 1.22 times the nearest one's distance if that is more.", "known_errors": "The energy of slip hasn't been checked against measurements. Cells half as long again moved six curves' tops by 0.3% on average. A search on a wider grid, with about four times the points, found no lower unbroken path for any of 20 curves drawn at random.", "geometry_r2SCAN": {"vector_in_the_printed_cells_ang": [1.496, -2.592, 0.0], "its_length_ang": 2.993, "gap_between_the_atomic_planes_ang": 1.222}, "straight_path": {"highest_energy_mJ_per_m2": {"r2SCAN": 2407, "PBEsol": 2506, "RPBE": 2060, "LDA": 2689}, "agreement": "The methods agree on the sign. They span 629, or 26% of their mean size.", "its_share_of_the_vector": 0.5, "steepest_slope_r2SCAN_GPa": 33.18, "curve_r2SCAN": {"share_of_the_vector": [0.1, 0.2, 0.3, 0.4, 0.5], "energy_mJ_per_m2": [524, 1476, 2090, 2344, 2407], "restoring_stress_GPa": [30.68, 27.98, 13.52, 4.66, 0.0], "expansion_along_the_normal_ang": [0.05, 0.16, 0.27, 0.34, 0.36], "shortest_distance_across_the_plane_ang": ["Ti–N 1.97", "Ti–N 1.94", "Ti–N 1.94", "Ti–N 1.94", "Ti–N 1.93"]}, "at_the_highest_point_r2SCAN": {"on_the_coarser_mesh_mJ_per_m2": 2384, "nearest_inequivalent_atoms": [{"element": "Ti", "height_ang": -3.21, "neighbours_ang": "3 N at 2.111, 3 N at 2.128", "bader_charge_e": 1.81}, {"element": "N", "height_ang": -2.0, "neighbours_ang": "3 Ti at 2.067, 3 Ti at 2.111", "bader_charge_e": -1.88}, {"element": "Ti", "height_ang": -0.87, "neighbours_ang": "1 N at 1.935, 3 N at 2.067", "bader_charge_e": 1.63}, {"element": "N", "height_ang": 0.87, "neighbours_ang": "1 Ti at 1.935, 3 Ti at 2.064", "bader_charge_e": -1.67}, {"element": "Ti", "height_ang": 1.99, "neighbours_ang": "3 N at 2.064, 3 N at 2.126", "bader_charge_e": 1.91}, {"element": "N", "height_ang": 3.23, "neighbours_ang": "3 Ti at 2.106, 3 Ti at 2.126", "bader_charge_e": -1.82}], "cell_ang": [[2.993, 0.0, 0.0], [1.496, 2.592, 0.0], [-0.748, 1.296, 22.351]], "atoms_ang": ["N 2.993 1.728 0.699", "Ti 1.496 0.864 1.931", "N 1.496 2.592 3.148", "Ti 2.993 1.728 4.349", "N 1.496 0.864 5.593", "Ti 1.496 2.592 6.834", "N 2.993 1.728 8.047", "Ti 1.496 0.864 9.182", "N 2.245 1.296 10.914", "Ti 2.245 3.024 12.043", "N 0.748 2.160 13.282", "Ti 2.245 1.296 14.486", "N 2.245 3.024 15.722", "Ti 0.748 2.160 16.946", "N 2.245 1.296 18.163", "Ti 2.245 3.024 19.386", "N 0.748 2.160 20.608", "Ti 2.245 1.296 21.825"]}}, "free_path": {"highest_energy_mJ_per_m2": {"r2SCAN": 1661, "PBEsol": 1669, "RPBE": 1441, "LDA": 1766}, "agreement": "The methods agree on the sign. They span 325, or 20% of their mean size.", "its_share_of_the_vector": 0.3, "curve_r2SCAN": {"share_of_the_vector": [0.1, 0.2, 0.3, 0.4, 0.5, 0.6, 0.7, 0.8, 0.9], "energy_mJ_per_m2": [504, 1333, 1661, 1351, 1083, 1351, 1661, 1333, 504], "restoring_stress_GPa": [28.32, 22.28, -1.68, -14.28, 0.0, 14.28, 1.68, -22.28, -28.32], "expansion_along_the_normal_ang": [0.05, 0.15, 0.22, 0.22, 0.21, 0.22, 0.22, 0.15, 0.05], "move_to_the_side_ang": [0.05, 0.19, 0.51, 0.77, 0.87, 0.77, 0.51, 0.19, 0.05], "shortest_distance_across_the_plane_ang": ["Ti–N 2.00", "Ti–N 2.01", "Ti–N 2.10", "Ti–N 2.08", "Ti–N 2.21", "Ti–N 2.08", "Ti–N 2.10", "Ti–N 2.01", "Ti–N 2.00"]}, "at_the_highest_point_r2SCAN": {"on_the_coarser_mesh_mJ_per_m2": 1651, "nearest_inequivalent_atoms": [{"element": "Ti", "height_ang": -3.13, "neighbours_ang": "2 N at 2.101, 1 N at 2.109, 1 N at 2.122, 2 N at 2.131", "bader_charge_e": 1.83}, {"element": "N", "height_ang": -1.93, "neighbours_ang": "2 Ti at 2.083, 2 Ti at 2.101, 1 Ti at 2.109, 1 Ti at 2.133", "bader_charge_e": -1.86}, {"element": "Ti", "height_ang": -0.74, "neighbours_ang": "2 N at 2.083, 1 N at 2.101, 2 N at 2.131", "bader_charge_e": 1.71}, {"element": "N", "height_ang": 0.74, "neighbours_ang": "1 Ti at 2.101, 1 Ti at 2.106, 2 Ti at 2.123, 1 Ti at 2.130", "bader_charge_e": -1.73}, {"element": "Ti", "height_ang": 1.97, "neighbours_ang": "3 N at 2.106, 3 N at 2.122", "bader_charge_e": 1.86}, {"element": "N", "height_ang": 3.18, "neighbours_ang": "4 Ti at 2.106, 1 Ti at 2.111, 1 Ti at 2.119", "bader_charge_e": -1.84}], "cell_ang": [[2.993, 0.0, 0.0], [1.496, 2.592, 0.0], [0.888, -0.524, 22.217]], "atoms_ang": ["N 3.054 1.763 0.581", "Ti 1.558 0.900 1.811", "N 3.054 0.035 3.028", "Ti 3.052 1.762 4.232", "N 1.557 0.899 5.472", "Ti 3.060 0.039 6.714", "N 3.054 1.763 7.914", "Ti 1.523 0.879 9.106", "N 2.442 2.101 10.591", "Ti 3.950 1.244 11.814", "N 2.445 0.375 13.025", "Ti 2.442 2.101 14.233", "N 3.942 1.239 15.471", "Ti 2.446 0.375 16.695", "N 2.445 2.103 17.911", "Ti 3.941 1.239 19.133", "N 2.445 0.375 20.356", "Ti 2.445 2.103 21.574"]}}, "perfect_crystal_r2SCAN": {"space_group": "Fm-3m (225)", "unstrained_cell_to_which_the_indices_refer": {"a_ang": 4.232, "b_ang": 4.232, "c_ang": 4.232, "alpha": 90.0, "beta": 90.0, "gamma": 90.0}, "bulk_modulus_at_fixed_shape_and_sites_GPa": 296, "atoms": [{"element": "N", "neighbours_ang": "6 Ti at 2.116", "bader_charge_e": -1.83}, {"element": "Ti", "neighbours_ang": "6 N at 2.116", "bader_charge_e": 1.83}]}, "run_times": ["r²SCAN relaxation of the perfect crystal, in the DFT code (2 atoms): 21 s on 8 vCPUs (AMD EPYC).", "a search of paths of slip on the learned potential PET-MAD (10 atoms): 18 s on 16 vCPUs (Intel Xeon).", "r²SCAN single points of the perfect crystal, in the DFT code (18 atoms): 53 s on 8 vCPUs (AMD EPYC).", "r²SCAN relaxations and single points along a slip, in the DFT code, 3 runs (18 atoms): 202 to 1,454 s each on 16 vCPUs (AMD EPYC).", "PBEsol search for the perfect crystal's volume, in the DFT code (2 atoms): 8 s on 8 vCPUs (AMD EPYC).", "PBEsol single points on r²SCAN's structures, in the DFT code (18 atoms): 125 s on 16 vCPUs (AMD EPYC).", "RPBE search for the perfect crystal's volume, in the DFT code (2 atoms): 6 s on 8 vCPUs (AMD EPYC).", "RPBE single points on r²SCAN's structures, in the DFT code (18 atoms): 139 s on 16 vCPUs (AMD EPYC).", "LDA search for the perfect crystal's volume, in the DFT code (2 atoms): 5 s on 8 vCPUs (AMD EPYC).", "LDA single points on r²SCAN's structures, in the DFT code (18 atoms): 152 s on 16 vCPUs (AMD EPYC)."]}